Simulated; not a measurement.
{"formula": "Ra3MnN3", "space_group": "P6_3/m", "property": "magnetic ground state among collinear orders", "method": {"name": "r²SCAN+rVV10", "program": "dft", "known_error": "On metals of V to Ni other than oxides and halides in our tests, it told rightly whether a magnet has a net moment or is an antiferromagnet in 82 of 96, made strong magnets' net moments 14% too large on average, and gave moments to 13 of 22 that have no magnetic order."}, "notes": ["The moments are spins alone, and a site's is that within a sphere whose radius is about 0.4 of its atom's shortest bond.", "The values with spin–orbit coupling rest on a further run, with no atom moved and the spins started along c. All the others leave it out.", "Rough estimates, from structures that learned potentials relaxed, put some other structures of this formula higher, and DFT didn't calculate them.", "Nearly all the compounds of Ra from which the hull is built are copies of like elements' compounds, so a missing competing phase is likelier than usual.", "Plain r²SCAN's moments in the antiferromagnetic metals that we tested were about right where the measured ones are large, but 1 to 2 μB too high where those are about 2 μB or less. Plain r²SCAN also gives moments, small or large, to many metals that have no magnetic order."], "caution": "Some of these results are doubtful; see the notes after them.", "structure": {"cell": {"a": 8.346, "c": 5.633}, "sites": [["Ra", "6h", 0.3622, 0.0863, 0.25], ["Mn", "2c", "1/3", "2/3", 0.25], ["N", "6h", 0.1361, 0.6811, 0.25]], "relaxed_in": "r²SCAN+rVV10", "starting_structure": "a guess, made by putting other elements into another crystal's structure, with its cell estimated from like compounds, by learned potentials and a fit to DFT's volumes"}, "values": {"magnetic_order": "antiferromagnetic", "kind_of_order_is_decided_in_this_method": true, "net_moment_μB_per_formula_unit": 0.0, "site_moments_μB": {"Mn": [0.96, -0.96], "N": [0.06, -0.06]}, "with_spin_orbit": {"sizes_of_spin_moments_μB": {"Mn": 0.97}}, "without_it_on_the_same_k_points": {"sizes_of_spin_moments_μB": {"Mn": 0.96}}, "list_of_orders": [{"order": "the ground state's order (spins opposed in all of the Mn–Mn pairs at 5.57 Å)", "energy_meV_per_magnetic_atom": -33}, {"order": "spins opposed in 1/3 of the Mn–Mn pairs at 5.57 Å", "energy_meV_per_magnetic_atom": -20}, {"order": "parallel spins", "energy_meV_per_magnetic_atom": 0}, {"order": "spins opposed in 2/3 of the Mn–Mn pairs at 5.57 Å", "energy_meV_per_magnetic_atom": 3.3}]}, "ground_state": {"method": "r²SCAN+rVV10", "program": "dft", "energy_above_hull_meV_per_atom": 0}, "notes_on_the_results": {"notes": ["By their coarse meshes of k-points, the list's energies can be several meV off.", "One compound that might be among its lowest competing phases, Ra₈Mn₃N₉ (structure by analogy, space group P2_1/c, with 80 atoms in its primitive cell), went uncalculated, so the energy above the hull may be too low.", "Spins are opposed in all of the Mn–Mn pairs at 5.58 Å and in none at 5.63 Å. The spins form alternating (001) layers, 2.8 Å apart.", "This is the lowest state found from 12 collinear starts. The list's distances and energies, per Mn, are from rougher runs with fewer k-points, on the structure relaxed from parallel spins. With the two compared states relaxed and with the full k-points, this state lies 24 meV per Mn below parallel spins. The list leaves out further states, from +124 up."]}}